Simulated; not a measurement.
{"series": "Thermal ALD from Co(tmeda)Cl2 and SiH3N(CH3)2", "what_changes": "the film or its face", "about": "These values are gathered from the members' own records, and the series may have further members that aren't given here. A pair of members is compared in the methods that have both. The methods disagree on it if two put it in opposite orders, each by more than any stated margin, and it's otherwise too close to tell if one is within that margin. Signs are counted likewise. A percentage is null where the mean size is within the margin. Agreement between methods doesn't show that they're right.", "quantities": [{"quantity": "the lowest temperature at which the precursor by itself goes on depositing its metal, or a carbide, nitride, oxide or phosphide of it, in K", "methods_and_checks": ["Our own mean-field simulations of thermal ALD on one face of the film, every 25 °C from 50 to 650 °C, with rate constants from plane-wave DFT: rev-vdW-DF2's structures and vibrations, and each functional's single points. Doses are 10 Pa of the precursor for 2 s and 100 Pa of each co-reactant for 10 s. optB88-vdW is close kin to rev-vdW-DF2, and RPBE has no dispersion, which can give a molecule a false barrier to landing. The model has only the film's own surface and buries free carbon only where a quantity says so, so it can miss the decomposition that ends a real window. It assumes that by-products never return, so that an uphill cycle can run, that a dose of Si or B limits itself, and that just one layer of a compound film can react in a cycle, and mixes freely. It also assumes that H and a co-reactant's own species don't crowd the precursor's, though in DFT's layers they do. Many windows rest on that, so a note gives rev-vdW-DF2's value with shared crowding where it differs. Each cycle has its own list of steps, whose choice can change a carbon-bearing precursor's growth hundreds of times, and decide whether there is any. A full layer can jam, since a step's products need their whole size in it, which can give a false lack of growth. Growth can be very sensitive to those sizes: making one residue 7% smaller cut one cycle's a hundredfold, and giving fragments that differ only in H their own sizes, in place of one, moved some onsets by over 200 K, in several functionals alike. Growth counts as the film's where it's near its composition, the precursor doesn't go on depositing with its residues, and no one foreign solid stays favoured, with over one atom a nm² of its foreign elements on the face, through all the doses (in unlimited growth, the precursor's) of the last cycle, or of most of the last ones where they swing. One usually is after some dose, so a real film may be impure. Growth doesn't count as self-limited where a longer dose of the precursor, or of a co-reactant with Al or Zn, was found to raise the deposit steeply, to several layers. All four functionals put every checked deposition from a halide, a carbonyl or RuO4 too far uphill, by about half of its enthalpy's mean size, so a lack of growth, or etching, may be false even where they agree. This model missed our pass mark against published processes (70% of each outcome right, and temperatures within 50 K, better than guessing their median and 75% in order). So did an earlier version, whose cases guided its changes. It ran at its own doses, on flat faces, and is fitted to no case, but wasn't built blind to any. Growth counted, self-limited or not, at any temperature that the paper tried, unless one foreign solid stayed favoured. The figures are rev-vdW-DF2's. Its new cases are too few for a pass. Of 6 processes that grew the metal, it grew it in 3, but all of those are just old cases with one more dose. In 6 that grew an oxide or a nitride, it grew no metal, but nothing else either. For 7 precursors, its temperatures of decomposition were a mean 219 K from the published ones (42% of the absolute temperature; +162 K with its sign), or 120 K (23%; +40 K) if their carbon can become graphite, against 85 K for guessing their median. Many of the published ones are only upper bounds, and one is disputed. On the old cases, which are no test of the changes, it grew the metal in 19 of the 24 that did (RPBE in 4, and rev-vdW-DF2 in 2 if every adsorbate crowds every other), and wrongly in 3 of the 11 that didn't. It was off by 78 K (16%; +58 K) in 18 lowest reported temperatures of growth, against 47 K for guessing, and by 267 K (50%; +255 K) in 8 of decomposition, or 126 K (24%; +37 K) with graphite, against 86 K. Temperatures outside 50 to 650 °C count as those ends, and without graphite 9 of the 15 precursors didn't decompose below 650 °C. Most of the processes that grew the metal burn the ligands of Ru, Rh or Ir, and none confirms the model's growth from a chloride, or of a silicide or an aluminide. The model also missed our pass mark on published processes for Co, Cu, Ni, Pt, W and four nitrides, with no silicide or aluminide among them. They were listed beforehand, but the model was then changed after runs on closely related cycles, and a few weren't calculated. In rev-vdW-DF2 it grew the metal in 13 of 15 that did (7 if every adsorbate crowds every other, and 4 in RPBE), though two of those were only a Cu precursor's own decomposition. The count stayed at 13 until more of nitrogen's steps were added, which made it 14, but that came after these results had been seen, so the gain is no test. It grew the metal in just 2 of 12 more that had been set aside as poorer tests. It grew a conducting nitride in 2 of 10 that did, and only from 450 °C. Of 28 that gave an oxide, another nitride or nothing, it wrongly grew the conductor in 11 (4 with that crowding), and nothing in 14. With O₂ or O₃ as the only co-reactant, all 12 processes of Co, Cu, Ni and W really gave oxides, but it gave the metal in 7. It was off by a mean 122 K (23% of the absolute temperature; +89 K with its sign) in 11 lowest reported temperatures of growth, most of all on the nitrides, against 79 K for guessing their median. In 11 temperatures of decomposition, many only bounds and none on Cu or Ni, it was off by 264 K (51%; +264 K), or 135 K (26%; +84 K) with graphite, against 66 K. Those figures count as 650 °C the 2 that didn't grow below that, and the 7 that didn't decompose (1 with graphite)."], "members": [{"member": "CoSi(100)", "note": "No temperature can be given in r²SCAN+rVV10 and RPBE. Any metal from the precursor by itself grows at this compound face's rates, though it would soon cover the face, so such growth may be false. As the precursor lands, a ligand already lets go of much of its hold on the metal, so its binding includes that, and its first barriers aren't those of the whole molecule. Whether a search finds such a form is partly chance, and can make similar precursors' binding differ by over 2 eV. The precursor's carbon has no sink in the model's main runs, so any that stays shuts the face, and limits the growth by assumption. A lack of deposition by the precursor alone, or a window's upper end, is therefore no sign that it's stable. In the other limit, if its carbon can also become graphite with no barrier, which may be too easy, the precursor alone first goes on depositing at 525 °C in rev-vdW-DF2. Only bare C atoms and chains become graphite, so any other fragments can jam the face, and delay that by over 100 K.", "optB88-vdW": 823.0}, {"member": "CoSi₂(110)", "note": "No temperature can be given in r²SCAN+rVV10 and RPBE. Any metal from the precursor by itself grows at this compound face's rates, though it would soon cover the face, so such growth may be false. The precursor's carbon has no sink in the model's main runs, so any that stays shuts the face, and limits the growth by assumption. A lack of deposition by the precursor alone, or a window's upper end, is therefore no sign that it's stable. In the other limit, if its carbon can also become graphite with no barrier, which may be too easy, the precursor alone first goes on depositing at 400 °C in rev-vdW-DF2. Only bare C atoms and chains become graphite, so any other fragments can jam the face, and delay that by over 100 K.", "rev-vdW-DF2": 673.0}, {"member": "CoSi₂(111)", "note": "No temperature can be given in rev-vdW-DF2, optB88-vdW and RPBE. With shared crowding, 773 K. Any metal from the precursor by itself grows at this compound face's rates, though it would soon cover the face, so such growth may be false. As the precursor lands, a ligand already lets go of much of its hold on the metal, so its binding includes that, and its first barriers aren't those of the whole molecule. Whether a search finds such a form is partly chance, and can make similar precursors' binding differ by over 2 eV. The precursor's carbon has no sink in the model's main runs, so any that stays shuts the face, and limits the growth by assumption. A lack of deposition by the precursor alone, or a window's upper end, is therefore no sign that it's stable. In the other limit, if its carbon can also become graphite with no barrier, which may be too easy, the precursor alone first goes on depositing at 450 °C in rev-vdW-DF2. Only bare C atoms and chains become graphite, so any other fragments can jam the face, and delay that by over 100 K. Near or below the simulated amounts of Cl*, DFT's layers rebuild the face or react, so their saturation is unsure, and a real face may go on reacting.", "r²SCAN+rVV10": 748.0}]}, {"quantity": "the lowest temperature at which one dose of the precursor by itself leaves a C atom a nm² in broken ligands, in K", "methods_and_checks": ["Our own mean-field simulations of thermal ALD on one face of the film, every 25 °C from 50 to 650 °C, with rate constants from plane-wave DFT: rev-vdW-DF2's structures and vibrations, and each functional's single points. Doses are 10 Pa of the precursor for 2 s and 100 Pa of each co-reactant for 10 s. optB88-vdW is close kin to rev-vdW-DF2, and RPBE has no dispersion, which can give a molecule a false barrier to landing. The model has only the film's own surface and buries free carbon only where a quantity says so, so it can miss the decomposition that ends a real window. It assumes that by-products never return, so that an uphill cycle can run, that a dose of Si or B limits itself, and that just one layer of a compound film can react in a cycle, and mixes freely. It also assumes that H and a co-reactant's own species don't crowd the precursor's, though in DFT's layers they do. Many windows rest on that, so a note gives rev-vdW-DF2's value with shared crowding where it differs. Each cycle has its own list of steps, whose choice can change a carbon-bearing precursor's growth hundreds of times, and decide whether there is any. A full layer can jam, since a step's products need their whole size in it, which can give a false lack of growth. Growth can be very sensitive to those sizes: making one residue 7% smaller cut one cycle's a hundredfold, and giving fragments that differ only in H their own sizes, in place of one, moved some onsets by over 200 K, in several functionals alike. Growth counts as the film's where it's near its composition, the precursor doesn't go on depositing with its residues, and no one foreign solid stays favoured, with over one atom a nm² of its foreign elements on the face, through all the doses (in unlimited growth, the precursor's) of the last cycle, or of most of the last ones where they swing. One usually is after some dose, so a real film may be impure. Growth doesn't count as self-limited where a longer dose of the precursor, or of a co-reactant with Al or Zn, was found to raise the deposit steeply, to several layers. All four functionals put every checked deposition from a halide, a carbonyl or RuO4 too far uphill, by about half of its enthalpy's mean size, so a lack of growth, or etching, may be false even where they agree. This model missed our pass mark against published processes (70% of each outcome right, and temperatures within 50 K, better than guessing their median and 75% in order). So did an earlier version, whose cases guided its changes. It ran at its own doses, on flat faces, and is fitted to no case, but wasn't built blind to any. Growth counted, self-limited or not, at any temperature that the paper tried, unless one foreign solid stayed favoured. The figures are rev-vdW-DF2's. Its new cases are too few for a pass. Of 6 processes that grew the metal, it grew it in 3, but all of those are just old cases with one more dose. In 6 that grew an oxide or a nitride, it grew no metal, but nothing else either. For 7 precursors, its temperatures of decomposition were a mean 219 K from the published ones (42% of the absolute temperature; +162 K with its sign), or 120 K (23%; +40 K) if their carbon can become graphite, against 85 K for guessing their median. Many of the published ones are only upper bounds, and one is disputed. On the old cases, which are no test of the changes, it grew the metal in 19 of the 24 that did (RPBE in 4, and rev-vdW-DF2 in 2 if every adsorbate crowds every other), and wrongly in 3 of the 11 that didn't. It was off by 78 K (16%; +58 K) in 18 lowest reported temperatures of growth, against 47 K for guessing, and by 267 K (50%; +255 K) in 8 of decomposition, or 126 K (24%; +37 K) with graphite, against 86 K. Temperatures outside 50 to 650 °C count as those ends, and without graphite 9 of the 15 precursors didn't decompose below 650 °C. Most of the processes that grew the metal burn the ligands of Ru, Rh or Ir, and none confirms the model's growth from a chloride, or of a silicide or an aluminide. The model also missed our pass mark on published processes for Co, Cu, Ni, Pt, W and four nitrides, with no silicide or aluminide among them. They were listed beforehand, but the model was then changed after runs on closely related cycles, and a few weren't calculated. In rev-vdW-DF2 it grew the metal in 13 of 15 that did (7 if every adsorbate crowds every other, and 4 in RPBE), though two of those were only a Cu precursor's own decomposition. The count stayed at 13 until more of nitrogen's steps were added, which made it 14, but that came after these results had been seen, so the gain is no test. It grew the metal in just 2 of 12 more that had been set aside as poorer tests. It grew a conducting nitride in 2 of 10 that did, and only from 450 °C. Of 28 that gave an oxide, another nitride or nothing, it wrongly grew the conductor in 11 (4 with that crowding), and nothing in 14. With O₂ or O₃ as the only co-reactant, all 12 processes of Co, Cu, Ni and W really gave oxides, but it gave the metal in 7. It was off by a mean 122 K (23% of the absolute temperature; +89 K with its sign) in 11 lowest reported temperatures of growth, most of all on the nitrides, against 79 K for guessing their median. In 11 temperatures of decomposition, many only bounds and none on Cu or Ni, it was off by 264 K (51%; +264 K), or 135 K (26%; +84 K) with graphite, against 66 K. Those figures count as 650 °C the 2 that didn't grow below that, and the 7 that didn't decompose (1 with graphite)."], "members": [{"member": "CoSi(100)", "note": "None up to 923 K in RPBE. Any metal from the precursor by itself grows at this compound face's rates, though it would soon cover the face, so such growth may be false. As the precursor lands, a ligand already lets go of much of its hold on the metal, so its binding includes that, and its first barriers aren't those of the whole molecule. Whether a search finds such a form is partly chance, and can make similar precursors' binding differ by over 2 eV. The precursor's carbon has no sink in the model's main runs, so any that stays shuts the face, and limits the growth by assumption. A lack of deposition by the precursor alone, or a window's upper end, is therefore no sign that it's stable. In the other limit, if its carbon can also become graphite with no barrier, which may be too easy, the precursor alone first goes on depositing at 525 °C in rev-vdW-DF2. Only bare C atoms and chains become graphite, so any other fragments can jam the face, and delay that by over 100 K.", "rev-vdW-DF2": 423.0, "optB88-vdW": 473.0}, {"member": "CoSi₂(110)", "note": "None up to 923 K in RPBE. Perhaps lower in rev-vdW-DF2 and r²SCAN+rVV10. Any metal from the precursor by itself grows at this compound face's rates, though it would soon cover the face, so such growth may be false. The precursor's carbon has no sink in the model's main runs, so any that stays shuts the face, and limits the growth by assumption. A lack of deposition by the precursor alone, or a window's upper end, is therefore no sign that it's stable. In the other limit, if its carbon can also become graphite with no barrier, which may be too easy, the precursor alone first goes on depositing at 400 °C in rev-vdW-DF2. Only bare C atoms and chains become graphite, so any other fragments can jam the face, and delay that by over 100 K."}, {"member": "CoSi₂(111)", "note": "None up to 923 K in r²SCAN+rVV10 and RPBE. With shared crowding, 773 K. Any metal from the precursor by itself grows at this compound face's rates, though it would soon cover the face, so such growth may be false. As the precursor lands, a ligand already lets go of much of its hold on the metal, so its binding includes that, and its first barriers aren't those of the whole molecule. Whether a search finds such a form is partly chance, and can make similar precursors' binding differ by over 2 eV. The precursor's carbon has no sink in the model's main runs, so any that stays shuts the face, and limits the growth by assumption. A lack of deposition by the precursor alone, or a window's upper end, is therefore no sign that it's stable. In the other limit, if its carbon can also become graphite with no barrier, which may be too easy, the precursor alone first goes on depositing at 450 °C in rev-vdW-DF2. Only bare C atoms and chains become graphite, so any other fragments can jam the face, and delay that by over 100 K. Near or below the simulated amounts of Cl*, DFT's layers rebuild the face or react, so their saturation is unsure, and a real face may go on reacting.", "rev-vdW-DF2": 748.0, "optB88-vdW": 823.0}]}, {"quantity": "the lowest temperature at which the precursor by itself goes on depositing if its carbon can also become graphite with no barrier, in K", "methods_and_checks": ["Our own mean-field simulations of thermal ALD on one face of the film, every 25 °C from 50 to 650 °C, with rate constants from plane-wave DFT: rev-vdW-DF2's structures and vibrations, and each functional's single points. Doses are 10 Pa of the precursor for 2 s and 100 Pa of each co-reactant for 10 s. optB88-vdW is close kin to rev-vdW-DF2, and RPBE has no dispersion, which can give a molecule a false barrier to landing. The model has only the film's own surface and buries free carbon only where a quantity says so, so it can miss the decomposition that ends a real window. It assumes that by-products never return, so that an uphill cycle can run, that a dose of Si or B limits itself, and that just one layer of a compound film can react in a cycle, and mixes freely. It also assumes that H and a co-reactant's own species don't crowd the precursor's, though in DFT's layers they do. Many windows rest on that, so a note gives rev-vdW-DF2's value with shared crowding where it differs. Each cycle has its own list of steps, whose choice can change a carbon-bearing precursor's growth hundreds of times, and decide whether there is any. A full layer can jam, since a step's products need their whole size in it, which can give a false lack of growth. Growth can be very sensitive to those sizes: making one residue 7% smaller cut one cycle's a hundredfold, and giving fragments that differ only in H their own sizes, in place of one, moved some onsets by over 200 K, in several functionals alike. Growth counts as the film's where it's near its composition, the precursor doesn't go on depositing with its residues, and no one foreign solid stays favoured, with over one atom a nm² of its foreign elements on the face, through all the doses (in unlimited growth, the precursor's) of the last cycle, or of most of the last ones where they swing. One usually is after some dose, so a real film may be impure. Growth doesn't count as self-limited where a longer dose of the precursor, or of a co-reactant with Al or Zn, was found to raise the deposit steeply, to several layers. All four functionals put every checked deposition from a halide, a carbonyl or RuO4 too far uphill, by about half of its enthalpy's mean size, so a lack of growth, or etching, may be false even where they agree. This model missed our pass mark against published processes (70% of each outcome right, and temperatures within 50 K, better than guessing their median and 75% in order). So did an earlier version, whose cases guided its changes. It ran at its own doses, on flat faces, and is fitted to no case, but wasn't built blind to any. Growth counted, self-limited or not, at any temperature that the paper tried, unless one foreign solid stayed favoured. The figures are rev-vdW-DF2's. Its new cases are too few for a pass. Of 6 processes that grew the metal, it grew it in 3, but all of those are just old cases with one more dose. In 6 that grew an oxide or a nitride, it grew no metal, but nothing else either. For 7 precursors, its temperatures of decomposition were a mean 219 K from the published ones (42% of the absolute temperature; +162 K with its sign), or 120 K (23%; +40 K) if their carbon can become graphite, against 85 K for guessing their median. Many of the published ones are only upper bounds, and one is disputed. On the old cases, which are no test of the changes, it grew the metal in 19 of the 24 that did (RPBE in 4, and rev-vdW-DF2 in 2 if every adsorbate crowds every other), and wrongly in 3 of the 11 that didn't. It was off by 78 K (16%; +58 K) in 18 lowest reported temperatures of growth, against 47 K for guessing, and by 267 K (50%; +255 K) in 8 of decomposition, or 126 K (24%; +37 K) with graphite, against 86 K. Temperatures outside 50 to 650 °C count as those ends, and without graphite 9 of the 15 precursors didn't decompose below 650 °C. Most of the processes that grew the metal burn the ligands of Ru, Rh or Ir, and none confirms the model's growth from a chloride, or of a silicide or an aluminide. The model also missed our pass mark on published processes for Co, Cu, Ni, Pt, W and four nitrides, with no silicide or aluminide among them. They were listed beforehand, but the model was then changed after runs on closely related cycles, and a few weren't calculated. In rev-vdW-DF2 it grew the metal in 13 of 15 that did (7 if every adsorbate crowds every other, and 4 in RPBE), though two of those were only a Cu precursor's own decomposition. The count stayed at 13 until more of nitrogen's steps were added, which made it 14, but that came after these results had been seen, so the gain is no test. It grew the metal in just 2 of 12 more that had been set aside as poorer tests. It grew a conducting nitride in 2 of 10 that did, and only from 450 °C. Of 28 that gave an oxide, another nitride or nothing, it wrongly grew the conductor in 11 (4 with that crowding), and nothing in 14. With O₂ or O₃ as the only co-reactant, all 12 processes of Co, Cu, Ni and W really gave oxides, but it gave the metal in 7. It was off by a mean 122 K (23% of the absolute temperature; +89 K with its sign) in 11 lowest reported temperatures of growth, most of all on the nitrides, against 79 K for guessing their median. In 11 temperatures of decomposition, many only bounds and none on Cu or Ni, it was off by 264 K (51%; +264 K), or 135 K (26%; +84 K) with graphite, against 66 K. Those figures count as 650 °C the 2 that didn't grow below that, and the 7 that didn't decompose (1 with graphite)."], "members": [{"member": "CoSi(100)", "note": "Any metal from the precursor by itself grows at this compound face's rates, though it would soon cover the face, so such growth may be false. As the precursor lands, a ligand already lets go of much of its hold on the metal, so its binding includes that, and its first barriers aren't those of the whole molecule. Whether a search finds such a form is partly chance, and can make similar precursors' binding differ by over 2 eV. The precursor's carbon has no sink in the model's main runs, so any that stays shuts the face, and limits the growth by assumption. A lack of deposition by the precursor alone, or a window's upper end, is therefore no sign that it's stable. In the other limit, if its carbon can also become graphite with no barrier, which may be too easy, the precursor alone first goes on depositing at 525 °C in rev-vdW-DF2. Only bare C atoms and chains become graphite, so any other fragments can jam the face, and delay that by over 100 K.", "r²SCAN+rVV10": 773.0, "optB88-vdW": 823.0, "RPBE": 873.0}, {"member": "CoSi₂(110)", "note": "No temperature can be given in RPBE. With shared crowding, none. Any metal from the precursor by itself grows at this compound face's rates, though it would soon cover the face, so such growth may be false. The precursor's carbon has no sink in the model's main runs, so any that stays shuts the face, and limits the growth by assumption. A lack of deposition by the precursor alone, or a window's upper end, is therefore no sign that it's stable. In the other limit, if its carbon can also become graphite with no barrier, which may be too easy, the precursor alone first goes on depositing at 400 °C in rev-vdW-DF2. Only bare C atoms and chains become graphite, so any other fragments can jam the face, and delay that by over 100 K.", "rev-vdW-DF2": 673.0, "r²SCAN+rVV10": 773.0}, {"member": "CoSi₂(111)", "note": "Any metal from the precursor by itself grows at this compound face's rates, though it would soon cover the face, so such growth may be false. As the precursor lands, a ligand already lets go of much of its hold on the metal, so its binding includes that, and its first barriers aren't those of the whole molecule. Whether a search finds such a form is partly chance, and can make similar precursors' binding differ by over 2 eV. The precursor's carbon has no sink in the model's main runs, so any that stays shuts the face, and limits the growth by assumption. A lack of deposition by the precursor alone, or a window's upper end, is therefore no sign that it's stable. In the other limit, if its carbon can also become graphite with no barrier, which may be too easy, the precursor alone first goes on depositing at 450 °C in rev-vdW-DF2. Only bare C atoms and chains become graphite, so any other fragments can jam the face, and delay that by over 100 K. Near or below the simulated amounts of Cl*, DFT's layers rebuild the face or react, so their saturation is unsure, and a real face may go on reacting.", "rev-vdW-DF2": 723.0, "r²SCAN+rVV10": 748.0, "optB88-vdW": 773.0}]}, {"quantity": "the width of the film's window of self-limited growth up to 400 °C, in K (25 for each temperature in it)", "methods_and_checks": ["Our own mean-field simulations of thermal ALD on one face of the film, every 25 °C from 50 to 650 °C, with rate constants from plane-wave DFT: rev-vdW-DF2's structures and vibrations, and each functional's single points. Doses are 10 Pa of the precursor for 2 s and 100 Pa of each co-reactant for 10 s. optB88-vdW is close kin to rev-vdW-DF2, and RPBE has no dispersion, which can give a molecule a false barrier to landing. The model has only the film's own surface and buries free carbon only where a quantity says so, so it can miss the decomposition that ends a real window. It assumes that by-products never return, so that an uphill cycle can run, that a dose of Si or B limits itself, and that just one layer of a compound film can react in a cycle, and mixes freely. It also assumes that H and a co-reactant's own species don't crowd the precursor's, though in DFT's layers they do. Many windows rest on that, so a note gives rev-vdW-DF2's value with shared crowding where it differs. Each cycle has its own list of steps, whose choice can change a carbon-bearing precursor's growth hundreds of times, and decide whether there is any. A full layer can jam, since a step's products need their whole size in it, which can give a false lack of growth. Growth can be very sensitive to those sizes: making one residue 7% smaller cut one cycle's a hundredfold, and giving fragments that differ only in H their own sizes, in place of one, moved some onsets by over 200 K, in several functionals alike. Growth counts as the film's where it's near its composition, the precursor doesn't go on depositing with its residues, and no one foreign solid stays favoured, with over one atom a nm² of its foreign elements on the face, through all the doses (in unlimited growth, the precursor's) of the last cycle, or of most of the last ones where they swing. One usually is after some dose, so a real film may be impure. Growth doesn't count as self-limited where a longer dose of the precursor, or of a co-reactant with Al or Zn, was found to raise the deposit steeply, to several layers. All four functionals put every checked deposition from a halide, a carbonyl or RuO4 too far uphill, by about half of its enthalpy's mean size, so a lack of growth, or etching, may be false even where they agree. This model missed our pass mark against published processes (70% of each outcome right, and temperatures within 50 K, better than guessing their median and 75% in order). So did an earlier version, whose cases guided its changes. It ran at its own doses, on flat faces, and is fitted to no case, but wasn't built blind to any. Growth counted, self-limited or not, at any temperature that the paper tried, unless one foreign solid stayed favoured. The figures are rev-vdW-DF2's. Its new cases are too few for a pass. Of 6 processes that grew the metal, it grew it in 3, but all of those are just old cases with one more dose. In 6 that grew an oxide or a nitride, it grew no metal, but nothing else either. For 7 precursors, its temperatures of decomposition were a mean 219 K from the published ones (42% of the absolute temperature; +162 K with its sign), or 120 K (23%; +40 K) if their carbon can become graphite, against 85 K for guessing their median. Many of the published ones are only upper bounds, and one is disputed. On the old cases, which are no test of the changes, it grew the metal in 19 of the 24 that did (RPBE in 4, and rev-vdW-DF2 in 2 if every adsorbate crowds every other), and wrongly in 3 of the 11 that didn't. It was off by 78 K (16%; +58 K) in 18 lowest reported temperatures of growth, against 47 K for guessing, and by 267 K (50%; +255 K) in 8 of decomposition, or 126 K (24%; +37 K) with graphite, against 86 K. Temperatures outside 50 to 650 °C count as those ends, and without graphite 9 of the 15 precursors didn't decompose below 650 °C. Most of the processes that grew the metal burn the ligands of Ru, Rh or Ir, and none confirms the model's growth from a chloride, or of a silicide or an aluminide. The model also missed our pass mark on published processes for Co, Cu, Ni, Pt, W and four nitrides, with no silicide or aluminide among them. They were listed beforehand, but the model was then changed after runs on closely related cycles, and a few weren't calculated. In rev-vdW-DF2 it grew the metal in 13 of 15 that did (7 if every adsorbate crowds every other, and 4 in RPBE), though two of those were only a Cu precursor's own decomposition. The count stayed at 13 until more of nitrogen's steps were added, which made it 14, but that came after these results had been seen, so the gain is no test. It grew the metal in just 2 of 12 more that had been set aside as poorer tests. It grew a conducting nitride in 2 of 10 that did, and only from 450 °C. Of 28 that gave an oxide, another nitride or nothing, it wrongly grew the conductor in 11 (4 with that crowding), and nothing in 14. With O₂ or O₃ as the only co-reactant, all 12 processes of Co, Cu, Ni and W really gave oxides, but it gave the metal in 7. It was off by a mean 122 K (23% of the absolute temperature; +89 K with its sign) in 11 lowest reported temperatures of growth, most of all on the nitrides, against 79 K for guessing their median. In 11 temperatures of decomposition, many only bounds and none on Cu or Ni, it was off by 264 K (51%; +264 K), or 135 K (26%; +84 K) with graphite, against 66 K. Those figures count as 650 °C the 2 that didn't grow below that, and the 7 that didn't decompose (1 with graphite)."], "members": [{"member": "CoSi(100)", "note": "Any metal from the precursor by itself grows at this compound face's rates, though it would soon cover the face, so such growth may be false. As the precursor lands, a ligand already lets go of much of its hold on the metal, so its binding includes that, and its first barriers aren't those of the whole molecule. Whether a search finds such a form is partly chance, and can make similar precursors' binding differ by over 2 eV. The precursor's carbon has no sink in the model's main runs, so any that stays shuts the face, and limits the growth by assumption. A lack of deposition by the precursor alone, or a window's upper end, is therefore no sign that it's stable. In the other limit, if its carbon can also become graphite with no barrier, which may be too easy, the precursor alone first goes on depositing at 525 °C in rev-vdW-DF2. Only bare C atoms and chains become graphite, so any other fragments can jam the face, and delay that by over 100 K. At 150 to 175 °C in rev-vdW-DF2; 150 °C in optB88-vdW the cycles don't settle, but swing, and their mean is given. Such swings need the model's uniform layer, and may not be real. In rev-vdW-DF2 at 250 to 400 °C a dose converts or removes nearly all of the main solid in the one layer within reach, so with a deeper reach it might go on.", "rev-vdW-DF2": 0.0, "r²SCAN+rVV10": 0.0, "optB88-vdW": 0.0, "RPBE": 0.0}, {"member": "CoSi₂(110)", "note": "Any metal from the precursor by itself grows at this compound face's rates, though it would soon cover the face, so such growth may be false. The precursor's carbon has no sink in the model's main runs, so any that stays shuts the face, and limits the growth by assumption. A lack of deposition by the precursor alone, or a window's upper end, is therefore no sign that it's stable. In the other limit, if its carbon can also become graphite with no barrier, which may be too easy, the precursor alone first goes on depositing at 400 °C in rev-vdW-DF2. Only bare C atoms and chains become graphite, so any other fragments can jam the face, and delay that by over 100 K. In rev-vdW-DF2 at 225 to 400 °C a dose converts or removes nearly all of the main solid in the one layer within reach, so with a deeper reach it might go on.", "rev-vdW-DF2": 0.0, "r²SCAN+rVV10": 0.0, "optB88-vdW": 0.0, "RPBE": 0.0}, {"member": "CoSi₂(111)", "note": "With shared crowding, 150 K. At 300 °C rev-vdW-DF2 favours solid C after SiH3N(CH3)2, by 0.87 eV an atom. The model keeps such atoms on top, for another dose to remove, so a real film may be less pure, or that solid. Any metal from the precursor by itself grows at this compound face's rates, though it would soon cover the face, so such growth may be false. As the precursor lands, a ligand already lets go of much of its hold on the metal, so its binding includes that, and its first barriers aren't those of the whole molecule. Whether a search finds such a form is partly chance, and can make similar precursors' binding differ by over 2 eV. The precursor's carbon has no sink in the model's main runs, so any that stays shuts the face, and limits the growth by assumption. A lack of deposition by the precursor alone, or a window's upper end, is therefore no sign that it's stable. In the other limit, if its carbon can also become graphite with no barrier, which may be too easy, the precursor alone first goes on depositing at 450 °C in rev-vdW-DF2. Only bare C atoms and chains become graphite, so any other fragments can jam the face, and delay that by over 100 K. At 200 °C in rev-vdW-DF2 the cycles don't settle, but swing, and their mean is given. Such swings need the model's uniform layer, and may not be real. In rev-vdW-DF2 at 200 to 400 °C a dose converts or removes nearly all of the main solid in the one layer within reach, so with a deeper reach it might go on. Near or below the simulated amounts of Cl*, DFT's layers rebuild the face or react, so their saturation is unsure, and a real face may go on reacting.", "rev-vdW-DF2": 225.0, "optB88-vdW": 200.0, "RPBE": 0.0}]}]}